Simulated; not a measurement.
{"formula": "FrAgCl4", "space_group": "C2/c", "property": "Bader charges", "method": {"name": "r²SCAN+rVV10, with Bader's analysis of the density", "program": "our DFT code", "known_error": "In our tests on over 100 crystals, our DFT code's and VASP's mean charges of an element differed by 0.01 e in the median, and by about 0.3 e at most, in perchlorates, where our DFT code's match a calculation with all the electrons."}, "notes": ["A Bader charge is not an oxidation state: in a salt it's usually smaller, and in an alloy it also counts how the atoms share the space.", "Our own script averages the atoms' charges, and gives any maximum of the density on a bond between two like atoms of a non-metal or metalloid to those atoms.", "The values leave out spin–orbit coupling.", "The remaining notes are on the crystal's structure and ground state.", "Nearly all the compounds of Fr from which the hull is built are copies of like elements' compounds, so a missing competing phase is likelier than usual.", "The gap of a halide in r²SCAN+rVV10 is typically 25 to 35% too narrow, by our tests."], "caution": "The crystal's structure or ground state is in some doubt; see the notes after the results.", "structure": {"cell": {"a": 14.492, "b": 6.434, "c": 8.098, "beta": 105.2}, "sites": [["Fr", "4e", 0, 0.1597, 0.25], ["Ag", "4c", 0.25, 0.25, 0], ["Cl", "8f", 0.0913, 0.3478, 0.9111], ["Cl", "8f", 0.207, 0.0454, 0.6281]], "relaxed_in": "r²SCAN+rVV10", "starting_structure": "a guess, made by putting other elements into another crystal's structure, with its cell estimated from like compounds, by learned potentials and a fit to DFT's volumes"}, "values": {"mean_charges_e": {"Fr": 0.89, "Ag": 0.94, "Cl": -0.46}, "mean_basin_volumes_Å3": {"Fr": 40.6, "Ag": 16.5, "Cl": 31.2}}, "ground_state": {"method": "r²SCAN+rVV10", "program": "our DFT code", "energy_above_hull_meV_per_atom": 56, "magnetic_order": "none"}, "notes_on_the_results": {"notes": ["The remaining notes are on the crystal's structure and ground state.", "The crystal's relaxation moved far from the starting structure."]}, "run_times": {"this_property": ["Our DFT code, r²SCAN+rVV10 single point with Bader charges (12 atoms, 120 k-points): 20 s on 16 vCPUs (Intel Xeon)."]}}